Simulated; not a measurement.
{"series": "Cr at the grain boundaries of Rh (fcc)", "what_changes": "the boundary", "about": "These values are gathered from the members' own records, and the series may have further members that aren't given here. A pair of members is compared in the methods that have both. The methods disagree on it if two put it in opposite orders, each by more than any stated margin, and it's otherwise too close to tell if one is within that margin. Signs are counted likewise. A percentage is null where the mean size is within the margin. Agreement between methods doesn't show that they're right.", "quantities": [{"quantity": "segregation energy, in eV: the guest's lowest form at the boundary less its lowest in the bulk, so negative where it's bound", "methods_and_checks": ["r²SCAN relaxations, from a learned potential's search, with the other methods as single points on those structures, scaled to their own lattices. They're at 0 K, with one guest in a small periodic cell. In our tests on 14 cases in metals, twice the area moved the lowest segregation energy by 0.04 eV on average (6% of the mean size, and at most 0.20 eV), and the change in the work of separation by 0.05 eV on average (5% of the mean size, and at most 0.39 eV). Harder searches on other potentials found a form over 0.05 eV lower, in the bulk or at the boundary, in none of 40 random cases, and on the faces in 1 of 40. This sort missed its lab check, of segregation energies in metals. Differences between guests' enthalpies in one metal were off by 0.43 eV, or 139% of their measured size. The median of three of our higher-energy boundaries stood for a polycrystal. Ours is the lowest site's energy at 0 K, while a measurement is made hot, and averages over many sites."], "members": [{"member": "Σ11 (113)[1-10] symmetric tilt boundary", "r²SCAN": -0.02, "PBEsol": -0.03, "RPBE": -0.02}, {"member": "Σ3 (112)[1-10] symmetric tilt boundary", "r²SCAN": -0.03, "PBEsol": -0.04, "RPBE": -0.03}, {"member": "Σ5 (001) twist boundary", "r²SCAN": -0.08, "PBEsol": -0.12, "RPBE": -0.09}, {"member": "Σ5 (210)[001] symmetric tilt boundary", "r²SCAN": -0.09, "PBEsol": -0.28, "RPBE": -0.16}, {"member": "Σ5 (310)[001] symmetric tilt boundary", "r²SCAN": -0.09, "PBEsol": -0.14, "RPBE": -0.1}], "agreement": {"margin": 0.05, "PBEsol against r²SCAN": {"on_each_member's_sign": {"agree": 3, "disagree": 0, "too_close_to_tell": 2}, "on_each_pair's_order": {"agree": 5, "disagree": 0, "too_close_to_tell": 5}, "mean_difference": -0.06, "mean_absolute_difference_as_percent_of_the_mean_size": 96.8, "mean_absolute_difference_in_changes_between_members_as_percent_of_their_mean_size": null}, "RPBE against r²SCAN": {"on_each_member's_sign": {"agree": 3, "disagree": 0, "too_close_to_tell": 2}, "on_each_pair's_order": {"agree": 5, "disagree": 0, "too_close_to_tell": 5}, "mean_difference": -0.018, "mean_absolute_difference_as_percent_of_the_mean_size": 29.0, "mean_absolute_difference_in_changes_between_members_as_percent_of_their_mean_size": null}}}, {"quantity": "change in the ideal work of separation, in eV for each guest, when the boundary is parted into two free faces, with the guest in its lowest form on or just under either face", "methods_and_checks": ["r²SCAN relaxations, from a learned potential's search, with the other methods as single points on those structures, scaled to their own lattices. They're at 0 K, with one guest in a small periodic cell. In our tests on 14 cases in metals, twice the area moved the lowest segregation energy by 0.04 eV on average (6% of the mean size, and at most 0.20 eV), and the change in the work of separation by 0.05 eV on average (5% of the mean size, and at most 0.39 eV). Harder searches on other potentials found a form over 0.05 eV lower, in the bulk or at the boundary, in none of 40 random cases, and on the faces in 1 of 40. This sort passed its lab check, of the sign of a guest's effect on cohesion in metals. Most of those measurements are loose, and the size of the change is unchecked."], "members": [{"member": "Σ11 (113)[1-10] symmetric tilt boundary", "r²SCAN": -0.1, "PBEsol": -0.08, "RPBE": -0.08}, {"member": "Σ3 (112)[1-10] symmetric tilt boundary", "r²SCAN": -0.2, "PBEsol": -0.17, "RPBE": -0.17}, {"member": "Σ5 (001) twist boundary", "r²SCAN": -0.14, "PBEsol": -0.14, "RPBE": -0.14}, {"member": "Σ5 (210)[001] symmetric tilt boundary", "note": "In r²SCAN, on the faces, the cell without the guest is magnetic, which may be an artefact.", "r²SCAN": -0.11, "PBEsol": 0.11, "RPBE": 0.0}, {"member": "Σ5 (310)[001] symmetric tilt boundary", "r²SCAN": -0.17, "PBEsol": -0.13, "RPBE": -0.13}], "agreement": {"margin": 0.05, "PBEsol against r²SCAN": {"on_each_member's_sign": {"agree": 4, "disagree": 1}, "on_each_pair's_order": {"agree": 3, "disagree": 0, "too_close_to_tell": 7}, "mean_difference": 0.062, "mean_absolute_difference_as_percent_of_the_mean_size": 43.1, "mean_absolute_difference_in_changes_between_members_as_percent_of_their_mean_size": 176.9}, "RPBE against r²SCAN": {"on_each_member's_sign": {"agree": 4, "disagree": 0, "too_close_to_tell": 1}, "on_each_pair's_order": {"agree": 3, "disagree": 0, "too_close_to_tell": 7}, "mean_difference": 0.04, "mean_absolute_difference_as_percent_of_the_mean_size": 27.8, "mean_absolute_difference_in_changes_between_members_as_percent_of_their_mean_size": 92.3}}}]}